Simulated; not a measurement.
{"material": "Cmcm SnSe(111) on F-43m ScPtSb(110)", "family": "junctions of semiconductors and insulators", "design": {"substrate": "ScPtSb", "film": "SnSe Cmcm", "fit": 1}, "method": "One abrupt interface between two stoichiometric slabs in vacuum, at 0 K, with the film strained to the substrate. Indices are on the axes of each space group's standard setting. Each crystal was relaxed beforehand in r²SCAN+rVV10 in VASP. The learned potential PET-MAD ranked its faces and endings, and with D3 chose the arrangement, and but for magnetic metals and some other magnets set the film's thinning and inner displacements and each slab's far face, which DFT holds as they are. r²SCAN+rVV10 in our DFT code (PAW, 480 eV, dipole correction) relaxed up to 6 Å on each side of the interface, and the same atoms of each slab alone, for up to three pairs of endings. The values are those of the pair with the highest work of separation less the cost of its two cuts, which is the potential's less what the bare slabs gain in DFT. Band edges are those of the unstrained bulk crystals in HSE06, plus any spin–orbit shift from r²SCAN in VASP, lined up by the atoms' potentials in each slab's middle, and followed to the interface along any field there.", "check_against_measurements": {"summary": "The valence offsets were compared with published measurements on 103 pairs, whatever face was measured, and the conduction offsets on 40, many of them derived from measured gaps. They were 0.91 and 0.93 eV off (root mean square). Half of the valence offsets were within 0.38 eV, but 19 missed by over 1 eV, and the worst by 3.9 eV. Sorted afterwards, those with a face that is said to be made neutral by a partly filled plane, or with a warning of a field, did no better than predicting no change, and those with a gap of over 6 eV were about 1.2 eV off. The work and the dipole are unchecked. About a fifth of the library was added after this comparison: most of its magnets, ordered alloys and semimetals, every crystal of over 24 atoms, and those with Pr, Nd or a noble gas.", "properties": {"valence offset": {"bar": "missed, with a mean error in a change of 0.92 eV, against a bar of 0.35 and 1.76 for predicting no change", "least_change_taken_as_resolved": "0.95 eV"}, "conduction offset": {"bar": "missed, with a mean error in a change of 0.70 eV, against a bar of 0.35 and 1.42 for predicting no change", "least_change_taken_as_resolved": "0.95 eV"}}}, "known_limit": "Our DFT code often warns that a k-mesh, which is shifted off Γ, lacks the crystal's symmetry. For 107 bulk crystals with that warning, the HSE06 gaps were within 0.1 eV of VASP's. Its effect on the slabs is untested.", "warnings": ["Nothing tests how far the two crystals would react in time, or whether this interface could be grown. Other faces, endings or oxygen contents can give very different values."], "caution": "Some of these results are doubtful; see the notes after them.", "substrate": {"formula": "ScPtSb", "space_group": "F-43m", "lattice_lengths_A": [6.338, 6.338, 6.338], "face": "(110)", "cells_in_the_ending": 1, "outer_planes_before_relaxing": "ScPtSb, ScPtSb at 2.2 Å", "on_the_relaxed_bare_face": "each element's outermost atom lies at a depth of 0.0 Å for Sb, 0.3 Å for Sc and 0.4 Å for Pt", "hse06_gap_eV": 0.78, "r2scan_rvv10_gap_without_spin_orbit_coupling_eV": 0.75, "spin_orbit_coupling_included": true, "bare_ionisation_energy_eV": 4.01, "bare_electron_affinity_eV": 3.23}, "film": {"formula": "SnSe", "space_group": "Cmcm", "lattice_lengths_A": [4.255, 11.738, 4.228], "face": "(111)", "cells_in_the_ending": 1, "outer_planes_before_relaxing": "SnSe, SnSe at 0.7 Å, SnSe at 2.9 Å", "on_the_relaxed_bare_face": "each element's outermost atom lies at a depth of 0.0 Å for Se and 0.1 Å for Sn", "note": "The lattice lengths are the unstrained crystal's, and the bare levels the strained film's.", "hse06_gap_eV": 0.49, "r2scan_rvv10_gap_without_spin_orbit_coupling_eV": 0.32, "spin_orbit_coupling_included": true, "bare_ionisation_energy_eV": 4.7, "bare_electron_affinity_eV": 4.21}, "fit": "3 cells of SnSe(111) on 4 of ScPtSb(110), with [11-2] along [1-1-2], in 113.6 Å² and 216 atoms; the film is strained by +4.6% and −0.4% in the plane and −0.6% along its normal", "values": {"valence_offset_eV": -0.55, "conduction_offset_eV": -0.84, "work_of_separation_J_per_m2": 1.02, "shortest_distance_across_A": 2.66, "interface_dipole_eV": 0.14, "alignment": "a broken gap (type III), with the lower conduction edge in SnSe and the higher valence edge in ScPtSb"}, "standard_errors": {}, "definitions": {"valence_offset_eV": "The film's valence edge less the substrate's.", "conduction_offset_eV": "The film's conduction edge less the substrate's.", "work_of_separation_J_per_m2": "The energy to part the interface into two relaxed slabs, with the film still strained.", "shortest_distance_across_A": "The shortest distance between an atom of the substrate and one of the film.", "interface_dipole_eV": "How far joining raises the film's levels against the substrate's, from where a common vacuum level puts them."}, "search": ["the learned potential PET-MAD, with D3's dispersion, relaxed 32 placings, and has a work of separation of 1.14 J/m² for this one", "ScPtSb ends, before relaxing and in one cell of its face, in ScPtSb, ScPtSb at 2.2 Å", "SnSe ends, before relaxing and in one cell of its face, in SnSe, SnSe at 0.7 Å, SnSe at 2.9 Å"], "other_endings": [], "bonding": "shortest distance across 2.66 Å (Se–Sc, the film's atom first); contacts within 1.17 times their covalent radii and 0.7 Å of both atoms' shortest: Se–Sc 3.5 per nm² at 2.66–3.01 Å, Sn–Pt 2.6 per nm² at 2.67–3.22 Å, Se–Pt 1.8 per nm² at 2.72–2.73 Å, Sn–Sb 2.6 per nm² at 2.93–3.03 Å, Sn–Sc 2.6 per nm² at 3.23–3.38 Å", "structure": {"cell_A": [[4.482, 6.338, 0.0], [-13.446, 6.338, 0.0], [0.0, 0.0, 57.6]], "symbols": "Sc Pt Sb Sc Pt Sb Sc Pt Sb Sc Pt Sb Sc Pt Sb Sc Pt Sb Sc Pt Sb Sc Pt Sb Sc Pt Sb Sc Pt Sb Sc Pt Sb Sc Pt Sb Sc Pt Sb Sc Pt Sb Sc Pt Sb Sc Pt Sb Sc Pt Sb Sc Pt Sb Sc Pt Sb Sc Pt Sb Sc Pt Sb Sc Pt Sb Sc Pt Sb Sc Pt Sb Sc Pt Sb Sc Pt Sb Sc Pt Sb Sc Pt Sb Sc Pt Sb Sc Pt Sb Sc Pt Sb Sc Pt Sb Sc Pt Sb Sc Pt Sb Sc Pt Sb Sc Pt Sb Sc Pt Sb Sc Pt Sb Sc Pt Sb Sc Pt Sb Sn Se Se Sn Sn Se Se Sn Sn Se Se Sn Sn Se Se Sn Sn Se Se Sn Sn Se Se Sn Sn Se Se Sn Sn Se Se Sn Sn Se Se Sn Sn Se Se Sn Sn Se Se Sn Sn Se Se Sn Sn Se Se Sn Sn Se Se Sn Sn Se Se Sn Sn Se Se Sn Sn Se Se Sn Sn Se Se Sn Sn Se Se Sn Sn Se Se Sn Sn Se Se Sn Sn Se Se Sn Sn Se Se Sn Sn Se Se Sn", "substrate_atoms": 120, "positions_from_the_learned_potential_A": [[-6.72, 9.42, 7.26], [-8.96, 7.84, 7.34], [-6.72, 6.24, 6.98], [-8.96, 6.32, 9.39], [-6.73, 11.08, 9.41], [-8.96, 9.52, 9.41], [-6.72, 9.51, 11.64], [-8.96, 7.92, 11.64], [-6.72, 6.34, 11.64], [-8.96, 6.34, 13.88], [-6.72, 11.09, 13.88], [-8.96, 9.51, 13.88], [-6.72, 9.51, 16.13], [-8.96, 7.92, 16.13], [-6.72, 6.34, 16.13], [-8.96, 6.34, 18.37], [-6.72, 11.09, 18.37], [-8.96, 9.51, 18.37], [-6.72, 9.51, 20.61], [-8.96, 7.92, 20.61], [-6.72, 6.34, 20.61], [-8.96, 6.35, 22.84], [-6.72, 11.11, 22.84], [-8.96, 9.53, 22.83], [-6.69, 9.53, 25.07], [-8.95, 7.95, 25.05], [-6.71, 6.38, 25.05], [-8.92, 6.41, 27.28], [-6.61, 11.14, 27.24], [-8.9, 9.53, 27.32], [-2.24, 9.42, 7.26], [-4.48, 7.84, 7.34], [-2.24, 6.24, 6.98], [-4.48, 6.32, 9.39], [-6.73, 4.74, 9.41], [-4.48, 9.52, 9.41], [-2.24, 9.51, 11.64], [-4.48, 7.92, 11.64], [-2.24, 6.34, 11.64], [-4.48, 6.34, 13.88], [-6.72, 4.75, 13.88], [-4.48, 9.51, 13.88], [-6.72, 3.17, 16.13], [-4.48, 7.92, 16.13], [-2.24, 6.34, 16.13], [-4.48, 6.34, 18.37], [-6.72, 4.75, 18.37], [-4.48, 9.51, 18.37], [-6.72, 3.17, 20.61], [-4.48, 7.92, 20.61], [-2.24, 6.34, 20.61], [-4.48, 6.32, 22.83], [-6.73, 4.76, 22.83], [-4.48, 9.51, 22.83], [-6.73, 3.18, 25.05], [-4.48, 7.9, 25.06], [-2.27, 6.33, 25.11], [-4.54, 6.47, 27.53], [-6.71, 4.82, 27.18], [-4.43, 9.49, 27.26], [-11.2, 9.42, 7.26], [0.0, 1.5, 7.34], [-11.2, 6.24, 6.98], [-8.96, 12.66, 9.39], [2.24, 4.74, 9.41], [0.0, 3.18, 9.41], [2.24, 3.17, 11.64], [0.0, 1.58, 11.64], [-11.2, 6.34, 11.64], [0.0, 0.0, 13.88], [2.24, 4.75, 13.88], [0.0, 3.17, 13.88], [2.24, 3.17, 16.13], [0.0, 1.58, 16.13], [-11.2, 6.34, 16.13], [0.0, 0.0, 18.37], [2.24, 4.75, 18.37], [0.0, 3.17, 18.37], [2.24, 3.17, 20.61], [0.0, 1.58, 20.61], [-11.2, 6.34, 20.61], [4.48, 6.33, 22.85], [2.23, 4.75, 22.85], [-0.01, 3.16, 22.86], [2.23, 3.16, 25.1], [-0.01, 1.56, 25.09], [-11.19, 6.38, 25.08], [-8.95, 12.6, 27.37], [2.18, 4.75, 27.26], [-0.05, 3.1, 27.36], [-2.24, 3.08, 7.26], [0.0, 7.84, 7.34], [2.24, 6.24, 6.98], [0.0, 6.32, 9.39], [-2.24, 4.74, 9.41], [-4.48, 3.18, 9.41], [-2.24, 3.17, 11.64], [-0.0, 7.92, 11.64], [2.24, 6.34, 11.64], [0.0, 6.34, 13.88], [-2.24, 4.75, 13.88], [-4.48, 3.17, 13.88], [-2.24, 3.17, 16.13], [-0.0, 7.92, 16.13], [2.24, 6.34, 16.13], [0.0, 6.34, 18.37], [-2.24, 4.75, 18.37], [-4.48, 3.17, 18.37], [-2.24, 3.17, 20.61], [-0.0, 7.92, 20.61], [2.24, 6.34, 20.61], [-0.0, 6.32, 22.83], [-2.25, 4.75, 22.86], [-4.48, 3.17, 22.83], [-2.27, 3.18, 25.13], [-0.02, 7.89, 25.02], [2.24, 6.34, 25.08], [-0.04, 6.34, 27.27], [-2.34, 4.78, 27.32], [-4.6, 3.11, 27.28], [1.74, 2.83, 50.59], [-8.93, 8.89, 50.62], [-11.92, 6.5, 49.98], [-8.69, 6.32, 49.84], [-7.25, 3.54, 47.98], [1.57, 3.31, 47.84], [-8.87, 7.25, 47.21], [-11.78, 6.96, 47.19], [-5.82, 10.76, 44.93], [-7.32, 4.14, 44.87], [-11.8, 8.11, 44.25], [-8.81, 7.84, 44.18], [-7.33, 5.19, 42.04], [-10.33, 4.92, 41.99], [-8.83, 8.88, 41.37], [-11.82, 8.62, 41.29], [-10.33, 5.97, 39.15], [-7.36, 5.7, 39.1], [1.61, 3.32, 38.48], [-8.85, 9.39, 38.4], [-7.36, 6.75, 36.26], [-10.36, 6.47, 36.21], [-7.37, 4.1, 35.59], [-5.88, 10.17, 35.51], [-10.47, 7.55, 33.28], [-7.34, 7.21, 33.17], [-5.81, 11.18, 32.61], [-7.46, 4.56, 32.75], [-7.8, 8.54, 30.06], [-10.47, 8.07, 30.47], [-7.45, 5.9, 29.43], [-10.68, 5.39, 29.85], [-5.73, 9.17, 50.59], [-2.95, 8.89, 50.62], [-5.94, 6.5, 49.98], [-2.71, 6.32, 49.84], [-1.27, 3.54, 47.98], [-5.9, 9.64, 47.84], [-2.9, 7.25, 47.21], [-5.81, 6.96, 47.19], [-4.32, 4.42, 44.93], [-1.34, 4.14, 44.87], [-5.82, 8.11, 44.25], [-2.83, 7.84, 44.18], [-1.35, 5.19, 42.04], [-4.35, 4.92, 41.99], [-2.85, 8.88, 41.37], [-5.84, 8.62, 41.29], [-4.36, 5.97, 39.15], [-1.38, 5.7, 39.1], [-5.86, 9.66, 38.48], [-2.87, 9.39, 38.4], [-1.39, 6.75, 36.26], [-4.39, 6.47, 36.21], [-1.39, 4.1, 35.59], [-4.38, 3.83, 35.51], [-4.61, 7.46, 33.02], [-1.33, 7.29, 33.13], [-4.26, 4.75, 32.82], [-1.39, 4.58, 32.84], [-1.84, 8.3, 30.49], [-4.43, 7.76, 30.2], [-1.28, 5.8, 29.55], [-3.92, 4.2, 29.97], [-4.23, 2.83, 50.59], [-1.46, 2.55, 50.62], [0.03, 6.5, 49.98], [3.26, 6.32, 49.84], [-8.74, 9.88, 47.98], [-4.41, 3.31, 47.84], [-1.4, 0.91, 47.21], [0.17, 6.96, 47.19], [1.65, 4.42, 44.93], [-8.81, 10.48, 44.87], [0.15, 8.11, 44.25], [-1.34, 1.5, 44.18], [-8.82, 11.53, 42.04], [1.63, 4.92, 41.99], [-1.36, 2.55, 41.37], [-4.35, 2.28, 41.29], [1.62, 5.97, 39.15], [-8.85, 12.04, 39.1], [-4.36, 3.32, 38.48], [-1.38, 3.06, 38.4], [0.11, 0.41, 36.26], [1.59, 6.47, 36.21], [-8.86, 10.44, 35.59], [1.59, 3.83, 35.51], [1.49, 7.6, 33.34], [0.18, 0.95, 33.4], [1.69, 4.92, 32.72], [-8.92, 10.96, 32.84], [-0.07, 2.41, 30.4], [-2.77, 1.75, 30.46], [-8.89, 12.4, 30.05], [1.89, 5.28, 29.84]], "relaxed_positions_A": [[-6.72, 9.42, 7.26], [-8.96, 7.84, 7.34], [-6.72, 6.24, 6.98], [-8.96, 6.32, 9.39], [-6.73, 11.08, 9.41], [-8.96, 9.52, 9.41], [-6.72, 9.51, 11.64], [-8.96, 7.92, 11.64], [-6.72, 6.34, 11.64], [-8.96, 6.34, 13.88], [-6.72, 11.09, 13.88], [-8.96, 9.51, 13.88], [-6.72, 9.51, 16.13], [-8.96, 7.92, 16.13], [-6.72, 6.34, 16.13], [-8.96, 6.34, 18.37], [-6.72, 11.09, 18.37], [-8.96, 9.51, 18.37], [-6.72, 9.51, 20.61], [-8.96, 7.92, 20.61], [-6.72, 6.34, 20.61], [-8.96, 6.34, 22.85], [-6.72, 11.1, 22.85], [-8.96, 9.51, 22.84], [-6.7, 9.51, 25.08], [-8.95, 7.91, 25.05], [-6.69, 6.36, 25.05], [-8.89, 6.35, 27.31], [-6.65, 11.13, 27.24], [-8.93, 9.53, 27.31], [-2.24, 9.42, 7.26], [-4.48, 7.84, 7.34], [-2.24, 6.24, 6.98], [-4.48, 6.32, 9.39], [-6.73, 4.74, 9.41], [-4.48, 9.52, 9.41], [-2.24, 9.51, 11.64], [-4.48, 7.92, 11.64], [-2.24, 6.34, 11.64], [-4.48, 6.34, 13.88], [-6.72, 4.75, 13.88], [-4.48, 9.51, 13.88], [-6.72, 3.17, 16.13], [-4.48, 7.92, 16.13], [-2.24, 6.34, 16.13], [-4.48, 6.34, 18.37], [-6.72, 4.75, 18.37], [-4.48, 9.51, 18.37], [-6.72, 3.17, 20.61], [-4.48, 7.92, 20.61], [-2.24, 6.34, 20.61], [-4.48, 6.32, 22.84], [-6.72, 4.76, 22.82], [-4.48, 9.5, 22.83], [-6.72, 3.17, 25.06], [-4.49, 7.89, 25.04], [-2.29, 6.34, 25.11], [-4.56, 6.48, 27.55], [-6.67, 4.78, 27.15], [-4.44, 9.5, 27.25], [-11.2, 9.42, 7.26], [0.0, 1.5, 7.34], [-11.2, 6.24, 6.98], [-8.96, 12.66, 9.39], [2.24, 4.74, 9.41], [0.0, 3.18, 9.41], [2.24, 3.17, 11.64], [0.0, 1.58, 11.64], [-11.2, 6.34, 11.64], [0.0, 0.0, 13.88], [2.24, 4.75, 13.88], [0.0, 3.17, 13.88], [2.24, 3.17, 16.13], [0.0, 1.58, 16.13], [-11.2, 6.34, 16.13], [0.0, 0.0, 18.37], [2.24, 4.75, 18.37], [0.0, 3.17, 18.37], [2.24, 3.17, 20.61], [0.0, 1.58, 20.61], [-11.2, 6.34, 20.61], [4.48, 6.33, 22.85], [2.24, 4.74, 22.85], [-0.01, 3.15, 22.86], [2.23, 3.15, 25.1], [-0.0, 1.54, 25.08], [-11.2, 6.36, 25.1], [-8.96, 12.63, 27.4], [2.21, 4.76, 27.24], [-0.05, 3.12, 27.33], [-2.24, 3.08, 7.26], [0.0, 7.84, 7.34], [2.24, 6.24, 6.98], [0.0, 6.32, 9.39], [-2.24, 4.74, 9.41], [-4.48, 3.18, 9.41], [-2.24, 3.17, 11.64], [0.0, 7.92, 11.64], [2.24, 6.34, 11.64], [0.0, 6.34, 13.88], [-2.24, 4.75, 13.88], [-4.48, 3.17, 13.88], [-2.24, 3.17, 16.13], [0.0, 7.92, 16.13], [2.24, 6.34, 16.13], [0.0, 6.34, 18.37], [-2.24, 4.75, 18.37], [-4.48, 3.17, 18.37], [-2.24, 3.17, 20.61], [0.0, 7.92, 20.61], [2.24, 6.34, 20.61], [-0.01, 6.31, 22.84], [-2.24, 4.74, 22.86], [-4.48, 3.16, 22.83], [-2.26, 3.19, 25.13], [0.0, 7.87, 25.01], [2.25, 6.34, 25.08], [-0.04, 6.33, 27.26], [-2.35, 4.8, 27.31], [-4.54, 3.11, 27.27], [1.76, 2.85, 50.63], [-8.91, 8.91, 50.66], [-11.9, 6.53, 50.02], [-8.67, 6.35, 49.88], [-7.24, 3.57, 48.02], [1.58, 3.33, 47.88], [-8.86, 7.28, 47.25], [-11.77, 6.98, 47.23], [-5.8, 10.78, 44.97], [-7.31, 4.17, 44.91], [-11.78, 8.13, 44.29], [-8.8, 7.86, 44.22], [-7.31, 5.22, 42.08], [-10.31, 4.94, 42.03], [-8.81, 8.91, 41.41], [-11.8, 8.64, 41.33], [-10.32, 5.99, 39.19], [-7.34, 5.72, 39.14], [1.63, 3.35, 38.52], [-8.83, 9.42, 38.44], [-7.35, 6.77, 36.3], [-10.35, 6.5, 36.25], [-7.35, 4.12, 35.63], [-5.86, 10.19, 35.55], [-10.38, 7.57, 33.31], [-7.42, 7.27, 33.32], [-5.91, 11.23, 32.59], [-7.36, 4.66, 32.78], [-7.8, 8.63, 29.97], [-10.46, 8.14, 30.54], [-7.4, 5.98, 29.48], [-10.73, 5.52, 29.84], [-5.71, 9.19, 50.63], [-2.94, 8.91, 50.66], [-5.93, 6.53, 50.02], [-2.7, 6.35, 49.88], [-1.26, 3.57, 48.02], [-5.89, 9.67, 47.88], [-2.88, 7.28, 47.25], [-5.79, 6.98, 47.23], [-4.31, 4.44, 44.97], [-1.33, 4.17, 44.91], [-5.81, 8.13, 44.29], [-2.82, 7.86, 44.22], [-1.34, 5.22, 42.08], [-4.34, 4.94, 42.03], [-2.84, 8.91, 41.41], [-5.82, 8.64, 41.33], [-4.34, 5.99, 39.19], [-1.37, 5.72, 39.14], [-5.84, 9.68, 38.52], [-2.85, 9.42, 38.44], [-1.37, 6.77, 36.3], [-4.37, 6.5, 36.25], [-1.38, 4.12, 35.63], [-4.37, 3.86, 35.55], [-4.55, 7.49, 33.08], [-1.4, 7.36, 33.22], [-4.41, 4.79, 32.88], [-1.34, 4.69, 32.83], [-1.86, 8.32, 30.57], [-4.41, 7.74, 30.27], [-1.26, 5.86, 29.58], [-4.06, 4.15, 29.96], [-4.22, 2.85, 50.63], [-1.44, 2.57, 50.66], [0.05, 6.53, 50.02], [3.28, 6.35, 49.88], [-8.73, 9.9, 48.02], [-4.39, 3.33, 47.88], [-1.39, 0.94, 47.25], [0.18, 6.98, 47.23], [1.67, 4.44, 44.97], [-8.8, 10.5, 44.91], [0.17, 8.13, 44.29], [-1.33, 1.52, 44.22], [-8.81, 11.56, 42.08], [1.64, 4.94, 42.03], [-1.34, 2.57, 41.41], [-4.33, 2.3, 41.33], [1.63, 5.99, 39.19], [-8.84, 12.06, 39.14], [-4.35, 3.35, 38.52], [-1.36, 3.08, 38.44], [0.12, 0.43, 36.3], [1.6, 6.5, 36.25], [-8.85, 10.46, 35.63], [1.61, 3.86, 35.55], [1.63, 7.64, 33.4], [0.1, 0.99, 33.48], [1.58, 4.97, 32.79], [-8.88, 11.04, 32.84], [-0.06, 2.5, 30.3], [-2.75, 1.8, 30.55], [-8.91, 12.47, 30.1], [1.79, 5.36, 29.81]], "largest_force_eV_per_A": 0.055}, "notes_on_the_results": {"warnings": ["The slab of SnSe carries a field, by which its levels are put 0.12 eV lower at the interface than in its middle. The values are less sure for that.", "The gap is broken only by edges that were corrected afterwards, with no charge allowed to follow.", "The joined cell has rearranged, moving an atom of Sn in SnSe by 1.3 Å, and another search could end elsewhere.", "The crystals have begun to react or mix, and the values include that. These atoms have lost at least half of their shortest bonds to their own crystal, and are bonded to the other: 1 Se of SnSe (from Sn to Sc)."]}, "run_times": ["structure search with the learned potential PET-MAD and D3 (216 atoms): 338 s on 16 vCPUs (AMD EPYC).", "r²SCAN+rVV10 potentials and edges of a bulk crystal in our DFT code, 2 runs (3 to 4 atoms): 5 to 6 s each on 16 vCPUs (AMD EPYC).", "HSE06 band edges of a bulk crystal in our DFT code, 2 runs (3 to 4 atoms): 9 to 10 s each on 16 vCPUs (AMD EPYC).", "r²SCAN+rVV10 relaxation of a slab in our DFT code, 3 runs (96 to 216 atoms): 103 to 1,200 s each on 16 vCPUs (AMD EPYC).", "r²SCAN+rVV10 single point of a slab in our DFT code (216 atoms): 288 s on 60 vCPUs (AMD EPYC).", "r²SCAN+rVV10 single point of a slab in our DFT code, 2 runs (96 to 120 atoms): 120 to 458 s each on 16 vCPUs (AMD EPYC, Intel Xeon)."]}